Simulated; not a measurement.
{"formula": "BaNi4In6", "space_group": "I-42m", "property": "orbital make-up of the electronic states", "method": {"name": "r²SCAN, with Löwdin's projections of the states", "program": "our DFT code", "known_error": "In our tests on 61 crystals, our DFT code and VASP agreed within 0.05 eV on a centre and 1 point on a share nine times in ten, but another choice of orbitals often changes a share by 10 to 60% of itself, and typically moves a centre by 0.1 eV, or by 0.3 for an early metal's d and 0.7 for a metal's p."}, "notes": ["Our DFT code projects the states on free atoms' orbitals, made orthogonal by Löwdin's method, and our own script averages over energy, so counts and shares are approximate.", "A shell's centre is the mean energy of the middle 80% of its filled states, over all its element's atoms, and its marks are the means around their 10% and 90% points. Its count includes its share of the bonds, so a formally empty shell has one too.", "Energies are from the Fermi level, and states are counted down to −12 eV, or −17 for Ba 5p, In 5s and In 5p. A shell may have gaps between its marks, so its centre is a mean and needn't be a level. Weight in a distant band can pull a mark far out, and the centre too.", "Densities of states are of both spins, and are converged to about 5%, except beside narrow peaks and in dips. Those at the Fermi level are averaged over about 0.1 eV, so beside a steep edge they take in its tail.", "The rest of the states lies in shells that aren't named, such as most elements' outer s, or in no orbital, as between the atoms. Most metals' empty p shells aren't projected on, so their neighbours' counts and shares take in part of that weight.", "The empty d shell of Ba is projected on for the shares, and not for the counts.", "The d shell of Ba is wide enough to take in part of the neighbours' states, so its weight at the Fermi level can be too high.", "These states are calculated without spin–orbit coupling, which would split Ba 5p and In 5p."], "structure": {"cell": {"a": 6.814, "c": 9.587}, "sites": [["Ba", "2a", 0, 0, 0], ["Ni", "8i", 0.1534, 0.1534, 0.4241], ["In", "4c", 0, 0.5, 0], ["In", "8i", 0.1868, 0.1868, 0.7056]], "relaxed_in": "r²SCAN", "starting_structure": "a guess, made by putting other elements into a known structure and scaling its cell"}, "values": {"filled_shells": {"Ba 5p": {"electrons_per_atom": 5.9, "centre_eV": -13.36, "lower_mark_eV": -13.7, "upper_mark_eV": -11.7}, "Ni 3d": {"electrons_per_atom": 8.9, "centre_eV": -1.63, "lower_mark_eV": -2.8, "upper_mark_eV": -0.8}, "In 5s": {"electrons_per_atom": 1.3, "centre_eV": -5.3, "lower_mark_eV": -8.0, "upper_mark_eV": -1.9}, "In 5p": {"electrons_per_atom": 2.2, "centre_eV": -2.84, "lower_mark_eV": -7.4, "upper_mark_eV": -0.4}}, "states_at_the_fermi_level_per_eV_per_atom": 0.44, "mean_states_per_eV_per_atom_in_ranges_from_the_fermi_level": {"−1.5 to 0 eV": 1.38, "−0.3 to 0 eV": 0.62, "0 to 0.3 eV": 0.35, "0 to 1.5 eV": 0.35}, "shares_at_the_fermi_level_percent": {"In 5p": 42, "Ni 3d": 40, "Ba 5d": 9, "In 5s": 4, "the rest": 5}, "states_at_the_fermi_level_per_eV_per_atom_of_its_element": {"Ba 5d": 0.43, "Ni 3d": 0.48, "In 5s": 0.029, "In 5p": 0.34}}, "ground_state": {"method": "r²SCAN", "program": "our DFT code", "energy_above_hull_meV_per_atom": 83, "magnetic_order": "none"}, "notes_on_the_results": {"notes": ["Within 1.5 eV of the Fermi level the density of states, per eV and atom and averaged over about 0.1 eV, is highest (2.90) at −1.15 eV. It stays above half of that from −1.53 to −0.98 eV, which reaches beyond those 1.5 eV. Within 1.5 eV of the Fermi level it is lowest (0.29) at +0.50 eV."]}, "run_times": {"this_property": ["Our DFT code, r²SCAN single point with density of states, 2 runs (11 atoms, 8×8×8 k-mesh, 14×14×14 k-mesh for the density of states): 60 to 66 s each on 16 vCPUs (AMD EPYC).", "Of these, the runs added for the analysis of the shells (methods run: r²SCAN) used 18 vCPU-minutes.", "Of these, the runs added for the analysis of the Fermi level (methods run: r²SCAN) used 16 vCPU-minutes.", "A calculation may also rest on runs that weren't added for it."]}}